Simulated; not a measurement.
{"formula": "La3Ga2Sn3", "space_group": "Cmcm", "property": "plasma frequency and Fermi velocity", "method": {"name": "r²SCAN", "program": "The DFT code and BoltzTraP2 26.3.1", "known_error": "In our tests on 28 metals, its plasma frequencies missed the measured ones by 13% in the median and were mostly too high, most of all in the magnets Fe and FeSn, at 1.7 and 2.6 times the measured."}, "notes": ["BoltzTraP2 interpolated the bands from 616 irreducible k-points. The sums over the Fermi surface are at 300 K, without spin–orbit coupling. The plasma frequency is Drude's, unscreened. All electrons are taken to have one mean free path λ, which isn't calculated. Correlations that make electrons heavier are left out."], "values": {"plasma_frequency_eV": 2.73, "rms_fermi_velocity_1e5_m_per_s": 4.96, "resistivity_times_mean_free_path_1e-16_ohm_m2": 33.4, "lowest_plasma_frequency_eV": 2.6, "highest_plasma_frequency_eV": 2.93, "resistivity_times_mean_free_path_along_best_axis_1e-16_ohm_m2": 28.8, "resistivity_times_mean_free_path_along_worst_axis_1e-16_ohm_m2": 36.9}, "structure": {"cell": {"a": 10.301, "b": 8.311, "c": 10.269}, "sites": [["La", "4c", 0, 0.1409, 0.25], ["La", "8e", 0.2964, 0, 0], ["Ga", "8f", 0, 0.192, 0.5492], ["Sn", "4c", 0, 0.5332, 0.25], ["Sn", "8g", 0.1966, 0.79, 0.25]], "relaxed_in": "r²SCAN", "starting_structure": "a guess, made by putting other elements into another crystal's structure, and relaxing or resizing it with learned potentials"}, "ground_state": {"method": "r²SCAN", "program": "dft", "energy_above_hull_meV_per_atom": 14, "magnetic_order": "none"}, "notes_on_the_results": {"notes": ["The plasma frequency is 2.93 eV along c, 2.64 along b and 2.60 along a, with a root mean square of 2.73. On their own k-mesh, these sums have 0.32 states per eV and atom at the Fermi level.", "The resistivity times λ is 28.8 × 10⁻¹⁶ Ω m² along c, 35.7 along b and 36.9 along a, with a harmonic mean of 33.4."]}, "run_times": {"this_property": ["r²SCAN single point with band energies, 7 runs (16 atoms, 108 k-points): from 15 s (bands at 42 k-points) to 84 s (bands at 320 k-points) on 16 vCPUs (AMD EPYC), summing to 6.2 min.", "BoltzTraP2, band interpolation and Boltzmann transport, 4 runs (16 atoms, 6 bands): from 3 s (616 irreducible k-points) to 4 s (228 irreducible k-points) on 4 vCPUs (AMD EPYC), summing to 15 s.", "Together these used 1.7 vCPU-hours."]}}